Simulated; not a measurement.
{"film": "amorphous In–Ga oxide (In:Ga = 1:1)", "defect": "one added O", "series": "Added O atoms in amorphous In–Ga oxide (In:Ga = 1:1), from site to site", "method": "Plane-wave PAW DFT in our DFT code, at the one k-point (¼, ¼, ¼) and at the film's own fixed lattice. r²SCAN found the structures, with the middle of a smooth cutoff at 330 eV in the searches and then at 540 eV. HSE06, DD-PBE0 and HISS are single points at those structures, at 510 eV. DD-PBE0 has 1/ε∞ = 0.275 of exact exchange, by the film's calculated ε∞, and HISS is a double range-separated hybrid. An even number of electrons was relaxed without spin, and then tested for a lower magnetic state in r²SCAN, but in the hybrids only at a peroxide's saddles with a narrow gap. \"HSE06, relaxed\" is no single point, but has each structure converged again in HSE06. At each charge DFT relaxed starting structures about the site. Where a first round of those gave a form of the wanted sort, with an even number of electrons, a learned potential proposed more. The lowest form of that sort was taken, which needn't be the lowest in the cell. Where hops were searched, it then settled, step by step, into any lower minimum that it reaches with its charge kept, either over less than 0.2 eV or, if that minimum is no hop away, by a way no higher than its lowest hop. The film wasn't annealed about it. At −2 the added O is an oxide ion like the rest, and is taken to be the one that is left over when all O are matched to the perfect film's sites by the least movement. At 0 two O are bonded, as a peroxide. The first starts lay within about 3.5 Å of the chosen O, and were followed wherever they relaxed to. The charge −1, which has one hole within 4.2 Å of the added O, was searched from their forms. A single hole counts as trapped if two atoms have at least 0.45 of its spin in r²SCAN, by Hirshfeld's moments. r²SCAN tends to spread a hole, and to distort the film too little about it. It may find none where a hybrid would, and the hybrids' single points may bind one too weakly. That, or a missed form, would make the correlation energy U too low. So a hole was also relaxed in HSE06 directly, with the metals pushed back from one O near the defect, and the spin set there. It began from r²SCAN's lowest minimum, or from the form with no hole, and r²SCAN's starts may include its result. In \"HSE06, relaxed\", levels and comparisons between sites take the lower of the two forms, unless that hole went over 4.2 Å away. Where it's over 0.1 eV the lower, those comparisons leave out the other methods' values that involve this charge, as a film's means always do. They leave out those values in every method where HSE06's hole didn't stay at the defect, and r²SCAN's lies over 0.2 eV above one that spread or went elsewhere. A hop moves the defect by over 1.5 Å, or changes which anions are bonded to each other. It keeps its charge all the way, and in r²SCAN has a barrier back of at least 0.15 eV. Ways on which the charge leaves for a band weren't aimed at, and don't count. An oxide ion often moves by pushing on the next, so any O within 3 Å of it may make that move. But where the spare's own place moves no more than 1.5 Å, it's called a rearrangement, and isn't ranked among the ion's hops. A peroxide's paths were searched without spin, so a lower one on which its two holes part would be missed. A hop's barrier is r²SCAN's highest saddle over the start, with no zero-point energy or correction for images. Where it has several, those within 0.1 eV of that one were tested too, and some lower ones, as where its prefactor is large. So was every saddle at which a peroxide's bond is over 1.6 Å long, or shared with a third O, as the hybrids raise those. Its rate adds the waiting time over any of them that lengthens the wait by a quarter or more in some method. An untested one may still be the slowest. A rate is along that one way, and counts no time in any minimum but the start. A hop's end may fall further. A single hop may be undone, so these aren't the activation energies of diffusion. Climbing-image nudged elastic bands (NEBs) ran towards the likeliest neighbouring minima. A saddle was sought at each hump, and any that converged was relaxed down both sides, until saddles, or NEBs with no hump, joined the two ends, or a few rounds had run. The lowest hops found are given, with each sort of end in turn. Rates are from harmonic transition-state theory with quantum modes and no thermal expansion, times Skodje and Truhlar's tunnelling factor for a parabolic barrier. A prefactor is one saddle's rate divided by exp(−barrier/kT), so it includes the zero-point energy, which the barrier leaves out. Every method's rate has r²SCAN's prefactor, in which any other mode within 15 cm⁻¹ of zero counts as 15. The modes are the whole cell's, at the lower cutoff. Structures and charges are r²SCAN's. A way that was still unjoined after a few rounds of NEBs was dropped, unless those put it under every joined hop, in which case more were run. In, Ga and Zn count as bonded to O, F or N within 2.65, 2.35 and 2.5 Å, and to Cl within 0.35 more. Two anions are bonded within 2.1 Å, or 2.3 with Cl. A metal's count of O leaves out an added O₂. Its bond to O is broken or made if it passes that length by 0.15 Å on both sides.", "film's_making": "The film is modelled by 8 cubic, periodic and stoichiometric cells of 180 atoms, with no surface and no hydrogen of their own. A learned potential cooled each from a melt, at 10 K/ps from 1,900 to 700 K, at no pressure. r²SCAN relaxed the cells to zero pressure, though a cube keeps a shear stress of about 1 GPa, and aged them: it put a vacancy (neutral, and +2) or a proton at each O, or a hydride beside each metal atom, relaxed, undid that and relaxed again, and kept any form that was over 0.04 eV lower with no O–O or metal–metal bond. A wider search can still find lower ones. A sputtered or ALD film isn't made so, and its structure may differ.", "known_errors": "At 14 sites of seven such defects in two compositions, r²SCAN's search was repeated with about twice the starts and paths. Two, of F and Cl in an O's place, found lower starts and hadn't ended. Of the others' 14 lowest barriers, eight stayed within 0.05 eV, and six fell, by 3 to 23%, so a lower hop is often missed. Converged again in cells four times as large, in r²SCAN at the lower cutoff, 13 barriers moved by 0.06 eV (root mean square; 4% of their mean), and one of them by about 20%. Another, which moves 26 atoms, didn't converge there. At the same structures, 94 r²SCAN barriers, none of them O₂'s, differed in VASP by 0.05 eV (root mean square; 4% of their mean), and the oxide ion's by 9%. Against the RPA at the same structures, 131 barriers of F, Cl, N₂ and the oxide ion differed by 8% in r²SCAN, 4% in HSE06, 5% in DD-PBE0 and 14% in HISS (root mean squares, over their mean of 1.3 eV). But 31 of a peroxide were on average 5% under the RPA's in r²SCAN, and 28% over it in HSE06, 33% in DD-PBE0 and 55% in HISS. These defects' prefactors weren't tested, and nor was the harmonic approximation.", "lab_check": "We know of no measured barrier or rate that is surely this defect's, so these values are unchecked.", "cell": {"atoms": "In36 Ga36 O108", "side_Å": 13.14, "film's_density_g/cm³": 6.02}, "site": "cell 1, site 140, an O that was chosen at random, apart from its cell's others", "charges": [{"charge": "−2", "start": {"it_is": "an oxide ion", "its_anions": [{"atom": "O", "its_metals_(and_how_many_O_each_has)": "Ga at 1.98 Å (5 O), Ga at 2.00 Å (5 O), In at 2.08 Å (6 O)", "Bader_charge_e": -1.3}]}, "other_charges'_lowest_forms,_with_electrons_at_the_conduction_edge": {"0": {"away_Å": 4.9, "over_this_start,_with_that_move_but_no_barrier_eV": {"r²SCAN": 1.79, "HSE06": 1.97, "DD-PBE0": 2.75, "HISS": 2.68, "HSE06, relaxed": 2.04}}, "−1": {"away_Å": 0.7, "over_this_start,_with_that_move_but_no_barrier_eV": {"r²SCAN": 0.91, "HSE06": 1.16, "DD-PBE0": 1.56, "HISS": 1.61, "HSE06, relaxed": 1.2}}}, "search": "22 relaxations at neighbouring places, 13 NEBs and 13 saddles, some of which may be the same", "hops": [{"hop": "the spare oxide ion moves on", "the_spare's_place_moves,_whichever_O_takes_it,_by_Å": 6.59, "saddles_on_the_way": 2, "film's_change": {"furthest_move": "O by 1.90 Å", "move_over_0.5_Å": "4 O, 2 Ga and 1 In", "bonds_broken": "6 In–O and 4 Ga–O", "bonds_made": "3 In–O and 5 Ga–O"}, "saddle": {"its_unstable_mode_moves_most": "O", "moving_O's_metals": "Ga at 1.86 Å (5 O), In at 2.03 Å (6 O)", "atoms_within_3.5_Å_of_the_moving_O_xyz": "O 0.00 0.00 0.00; Ga -0.85 -1.65 -0.14; In -1.58 1.25 -0.20; O 1.03 -2.12 -0.99; O -2.52 -0.67 0.58; Ga 1.65 -0.68 -2.02; O 2.16 0.52 1.73; In 0.32 0.82 2.69; O -1.49 1.95 1.96; O 2.81 0.68 -1.34; O -1.98 -2.23 -1.53; O -1.94 1.46 -2.31; O 0.63 0.13 -3.31; Ga 2.41 2.18 0.96; O -1.11 -0.51 3.25", "imaginary_wavenumber_cm⁻¹": 91}, "end": {"it_is": "an oxide ion", "its_anions": [{"atom": "O", "its_metals_(and_how_many_O_each_has)": "Ga at 1.92 Å (5 O), Ga at 1.96 Å (5 O), In at 2.21 Å (5 O)", "Bader_charge_e": -1.33}]}, "end_over_the_start_eV": {"r²SCAN": 0.42, "HSE06": 0.25, "DD-PBE0": 0.23, "HISS": 0.12, "HSE06, relaxed": 0.23}, "barrier_eV": {"r²SCAN": 0.99, "HSE06": 0.92, "DD-PBE0": 0.92, "HISS": 0.91, "HSE06, relaxed": 0.91}, "barrier's_range_across_methods": {"eV": 0.09, "percent_of_their_mean": 9}, "zero-point_change_eV": -0.01, "rates": {"100 °C": {"prefactor_THz": 100.0, "log10_of_the_rate_per_second": {"r²SCAN": 0.6, "HSE06": 1.6, "DD-PBE0": 1.6, "HISS": 1.7, "HSE06, relaxed": 1.8}, "range_in_decades": 1.2}, "250 °C": {"prefactor_THz": 110.0, "log10_of_the_rate_per_second": {"r²SCAN": 4.5, "HSE06": 5.2, "DD-PBE0": 5.2, "HISS": 5.2, "HSE06, relaxed": 5.3}, "range_in_decades": 0.8}, "400 °C": {"prefactor_THz": 110.0, "log10_of_the_rate_per_second": {"r²SCAN": 6.6, "HSE06": 7.2, "DD-PBE0": 7.2, "HISS": 7.2, "HSE06, relaxed": 7.3}, "range_in_decades": 0.6}}}, {"hop": "the spare oxide ion moves on", "the_spare's_place_moves,_whichever_O_takes_it,_by_Å": 5.23, "saddles_on_the_way": 4, "film's_change": {"furthest_move": "O by 1.51 Å", "move_over_0.5_Å": "4 O and 1 Ga", "bonds_broken": "3 In–O and 4 Ga–O", "bonds_made": "7 Ga–O"}, "saddle": {"its_unstable_mode_moves_most": "O", "moving_O's_metals": "Ga at 1.85 Å (5 O), In at 2.11 Å (7 O)", "atoms_within_3.5_Å_of_the_moving_O_xyz": "O 0.00 0.00 0.00; Ga 1.47 -0.54 0.98; In -0.04 2.07 -0.41; Ga -2.47 -0.39 -0.03; O -2.04 1.08 -1.07; O -1.66 -2.09 0.15; O 2.01 1.72 0.41; O 0.09 -0.80 2.66; Ga -0.54 -2.37 -1.41; O 1.11 -2.51 1.01; In -1.01 0.93 2.65; O 2.94 -0.66 -0.33; O -0.32 2.68 1.61; O -2.71 0.20 1.72; O -1.75 -1.40 -2.40; In -1.24 0.51 -3.01; O 0.95 -0.46 -3.17; Ga -0.55 -2.62 2.06; O 0.05 2.20 -2.61; O 1.16 -2.86 -1.63", "imaginary_wavenumber_cm⁻¹": 86}, "end": {"it_is": "an oxide ion", "its_anions": [{"atom": "O", "its_metals_(and_how_many_O_each_has)": "Ga at 1.92 Å (6 O), Ga at 2.00 Å (5 O), In at 2.22 Å (6 O)", "Bader_charge_e": -1.33}]}, "end_over_the_start_eV": {"r²SCAN": 1.04, "HSE06": 1.09, "DD-PBE0": 1.13, "HISS": 1.33, "HSE06, relaxed": 1.04}, "barrier_eV": {"r²SCAN": 1.29, "HSE06": 1.34, "DD-PBE0": 1.38, "HISS": 1.59, "HSE06, relaxed": 1.33}, "barrier's_range_across_methods": {"eV": 0.3, "percent_of_their_mean": 22}, "zero-point_change_eV": -0.05, "rates": {"100 °C": {"prefactor_THz": 140.0, "log10_of_the_rate_per_second": {"r²SCAN": -3.3, "HSE06": -3.9, "DD-PBE0": -4.5, "HISS": -7.3, "HSE06, relaxed": -3.8}, "range_in_decades": 4.0}, "250 °C": {"prefactor_THz": 120.0, "log10_of_the_rate_per_second": {"r²SCAN": 1.7, "HSE06": 1.2, "DD-PBE0": 0.8, "HISS": -1.2, "HSE06, relaxed": 1.3}, "range_in_decades": 2.9}, "400 °C": {"prefactor_THz": 110.0, "log10_of_the_rate_per_second": {"r²SCAN": 4.4, "HSE06": 4.0, "DD-PBE0": 3.7, "HISS": 2.2, "HSE06, relaxed": 4.1}, "range_in_decades": 2.2}}}], "barriers_of_the_other_hops_that_were_found,_in_r²SCAN_at_the_lower_cutoff_eV": [1.44, 1.48, 1.49, 1.66, 1.76, 2.02], "notes": ["In r²SCAN, another charge's lowest form lies under the top of every hop that was found, so it may sooner change its charge. Doing so in place may take more."]}, {"charge": "0", "start": {"it_is": "a peroxide ion", "bonds": ["O–O at 1.478 Å"], "its_anions": [{"atom": "O", "its_metals_(and_how_many_O_each_has)": "Ga at 1.93 Å (6 O)", "Bader_charge_e": -0.63}, {"atom": "O", "its_metals_(and_how_many_O_each_has)": "Ga at 1.87 Å (4 O), Ga at 1.91 Å (4 O)", "Bader_charge_e": -0.79}]}, "other_charges'_lowest_forms,_with_electrons_at_the_conduction_edge": {"−1": {"away_Å": 5.1, "over_this_start,_with_that_move_but_no_barrier_eV": {"r²SCAN": -0.88, "HSE06": -0.82, "DD-PBE0": -1.19, "HISS": -1.07, "HSE06, relaxed": -0.84}}, "−2": {"away_Å": 4.9, "over_this_start,_with_that_move_but_no_barrier_eV": {"r²SCAN": -1.79, "HSE06": -1.97, "DD-PBE0": -2.75, "HISS": -2.68, "HSE06, relaxed": -2.04}}}, "search": "36 relaxations at neighbouring places, 19 NEBs and 25 saddles, some of which may be the same", "hops": [{"hop": "the O–O bond passes to another pair of O", "saddles_on_the_way": 1, "film's_change": {"furthest_move": "O by 1.15 Å", "move_over_0.5_Å": "2 O", "bonds_broken": "1 Ga–O", "bonds_made": "1 Ga–O"}, "saddle": {"its_unstable_mode_moves_most": "O", "bonds": ["O–O at 1.881 Å", "O–O at 1.924 Å"], "its_anions": [{"atom": "O", "its_metals_(and_how_many_O_each_has)": "Ga at 1.88 Å (6 O)", "Bader_charge_e": -0.6}, {"atom": "O", "its_metals_(and_how_many_O_each_has)": "Ga at 1.80 Å (4 O), Ga at 1.95 Å (5 O), Ga at 2.33 Å (6 O)", "Bader_charge_e": -1.06}, {"atom": "O", "its_metals_(and_how_many_O_each_has)": "Ga at 1.83 Å (4 O), Ga at 1.85 Å (4 O)", "Bader_charge_e": -1.09}], "moving_O's_metals": "Ga at 1.88 Å (6 O)", "atoms_within_3.5_Å_of_the_moving_O_xyz": "O 0.00 0.00 0.00; O -0.27 0.38 1.82; Ga -1.77 0.65 0.05; O -0.30 0.08 -1.90; O -1.02 2.40 0.41; O -2.49 -1.17 -0.24; Ga 0.24 2.26 1.77; Ga -0.63 -1.21 2.58; Ga 0.57 1.64 -2.35; Ga 2.87 0.62 0.05; O 2.10 1.56 -1.44; O -0.16 -2.64 1.44; O 2.70 -1.09 -0.82; In 1.68 -2.57 0.21; O 0.29 -2.62 -1.61; O 2.05 2.02 1.26; Ga 0.43 -1.27 -2.89; In -1.55 -2.97 -0.30; O -3.00 1.19 -1.36", "imaginary_wavenumber_cm⁻¹": 371}, "end": {"it_is": "a peroxide ion", "bonds": ["O–O at 1.493 Å"], "its_anions": [{"atom": "O", "its_metals_(and_how_many_O_each_has)": "Ga at 1.95 Å (6 O)", "Bader_charge_e": -0.68}, {"atom": "O", "its_metals_(and_how_many_O_each_has)": "Ga at 1.84 Å (4 O), Ga at 2.01 Å (5 O)", "Bader_charge_e": -0.76}]}, "end_over_the_start_eV": {"r²SCAN": -0.02, "HSE06": -0.01, "DD-PBE0": 0.0, "HISS": 0.02, "HSE06, relaxed": 0.0}, "barrier_eV": {"r²SCAN": 0.82, "HSE06": 1.13, "DD-PBE0": 1.18, "HISS": 1.38, "HSE06, relaxed": 1.13}, "barrier's_range_across_methods": {"eV": 0.57, "percent_of_their_mean": 50}, "zero-point_change_eV": -0.03, "rates": {"100 °C": {"prefactor_THz": 13.0, "log10_of_the_rate_per_second": {"r²SCAN": 2.1, "HSE06": -2.2, "DD-PBE0": -2.8, "HISS": -5.6, "HSE06, relaxed": -2.2}, "range_in_decades": 7.7}, "250 °C": {"prefactor_THz": 11.0, "log10_of_the_rate_per_second": {"r²SCAN": 5.2, "HSE06": 2.1, "DD-PBE0": 1.7, "HISS": -0.3, "HSE06, relaxed": 2.1}, "range_in_decades": 5.5}, "400 °C": {"prefactor_THz": 10.0, "log10_of_the_rate_per_second": {"r²SCAN": 6.9, "HSE06": 4.5, "DD-PBE0": 4.2, "HISS": 2.6, "HSE06, relaxed": 4.5}, "range_in_decades": 4.3}}}], "barriers_of_the_other_hops_that_were_found,_in_r²SCAN_at_the_lower_cutoff_eV": [1.16, 1.19, 1.26, 1.33, 1.47, 2.67], "notes": ["In r²SCAN, HSE06, DD-PBE0, HISS and relaxed HSE06, another charge's lowest form lies under the top of every hop that was found, so it may sooner change its charge in a film that has free electrons. Doing so in place may take more."]}], "note_on_the_runs": "A run of rough relaxations has up to four, with the time of all and the steps of the longest.", "run_times": ["rough r²SCAN relaxations of a search, in our DFT code, 15 runs (181 atoms): 456 to 2,270 s each on 4 vCPUs (AMD EPYC, Intel Xeon).", "rough r²SCAN bands, with their saddles and descents, in our DFT code, 32 runs (181 atoms): 364 to 5,687 s each on 4 vCPUs (AMD EPYC, Intel Xeon).", "r²SCAN saddle search and single point, in our DFT code, 3 runs (181 atoms): 619 to 1,132 s each on 8 vCPUs (Intel Xeon).", "single points in HSE06, DD-PBE0, HISS, with the search for lower states, in our DFT code, 3 runs (181 atoms): 40 to 57 s each on one H100.", "HSE06 saddle search and single point, in our DFT code (181 atoms): 35 s on one H100.", "r²SCAN relaxation and single point, in our DFT code, 3 runs (181 atoms): 382 to 881 s each on 8 vCPUs (Intel Xeon).", "single points in HSE06, DD-PBE0, HISS, with the search for lower states, in our DFT code, 3 runs (181 atoms): 704 to 751 s each on 16 vCPUs (AMD EPYC).", "HSE06 relaxation and single point, in our DFT code (181 atoms): 841 s on 16 vCPUs (Intel Xeon).", "the whole cell's rough r²SCAN force constants, by finite differences, in our DFT code, 4 runs (181 atoms): 14,296 to 16,330 s each on 4 vCPUs (AMD EPYC).", "HSE06 saddle search and single point, in our DFT code, 2 runs (181 atoms): 944 to 1,552 s each on 16 vCPUs (AMD EPYC, Intel Xeon).", "HSE06 relaxation and single point, in our DFT code, 2 runs (181 atoms): 25 to 26 s each on one H100.", "the whole cell's rough r²SCAN force constants, by finite differences, in our DFT code (181 atoms): 237 s on one H100."]}